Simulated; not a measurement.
{"formula": "Ir2SnGe", "space_group": "P2_1/c", "property": "orbital make-up of the electronic states", "method": {"name": "r²SCAN, with Löwdin's projections of the states", "program": "our DFT code", "known_error": "In our tests on 61 crystals, our DFT code and VASP agreed within 0.05 eV on a centre and 1 point on a share nine times in ten, but another choice of orbitals often changes a share by 10 to 60% of itself, and typically moves a centre by 0.1 eV, or by 0.3 for an early metal's d and 0.7 for a metal's p."}, "notes": ["Our DFT code projects the states on free atoms' orbitals, made orthogonal by Löwdin's method, and our own script averages over energy, so counts and shares are approximate.", "A shell's centre is the mean energy of the middle 80% of its filled states, over all its element's atoms, and its marks are the means around their 10% and 90% points. Its count includes its share of the bonds, so a formally empty shell has one too.", "Energies are from the Fermi level, and states are counted down to −12 eV, or −17 for Sn 5s, Sn 5p, Ge 4s and Ge 4p. A shell may have gaps between its marks, so its centre is a mean and needn't be a level. Weight in a distant band can pull a mark far out, and the centre too.", "Densities of states are of both spins, and are converged to about 5%, except beside narrow peaks and in dips. Those at the Fermi level are averaged over about 0.1 eV, so beside a steep edge they take in its tail.", "The rest of the states lies in shells that aren't named, such as most elements' outer s, or in no orbital, as between the atoms. Most metals' empty p shells aren't projected on, so their neighbours' counts and shares take in part of that weight.", "These states are calculated without spin–orbit coupling, which would split Ir 5d and Sn 5p."], "caution": "The crystal's structure or ground state is in some doubt; see the notes after the results.", "values": {"filled_shells": {"Ir 5d": {"electrons_per_atom": 8.1, "centre_eV": -2.82, "lower_mark_eV": -5.5, "upper_mark_eV": -0.9}, "Sn 5s": {"electrons_per_atom": 1.4, "centre_eV": -7.9, "lower_mark_eV": -10.0, "upper_mark_eV": -3.5}, "Sn 5p": {"electrons_per_atom": 2.5, "centre_eV": -3.86, "lower_mark_eV": -7.8, "upper_mark_eV": -1.2}, "Ge 4s": {"electrons_per_atom": 1.4, "centre_eV": -9.57, "lower_mark_eV": -11.4, "upper_mark_eV": -4.5}, "Ge 4p": {"electrons_per_atom": 2.7, "centre_eV": -4.38, "lower_mark_eV": -7.5, "upper_mark_eV": -1.4}}, "states_at_the_fermi_level_per_eV_per_atom": 0.37, "mean_states_per_eV_per_atom_in_ranges_from_the_fermi_level": {"−1.5 to 0 eV": 0.8, "−0.3 to 0 eV": 0.43, "0 to 0.3 eV": 0.31, "0 to 1.5 eV": 0.25}, "shares_at_the_fermi_level_percent": {"Ir 5d": 57, "Sn 5p": 16, "Ge 4p": 14, "Ge 4s": 3, "Sn 5s": 3, "the rest": 7}, "states_at_the_fermi_level_per_eV_per_atom_of_its_element": {"Ir 5d": 0.42, "Sn 5s": 0.047, "Sn 5p": 0.23, "Ge 4s": 0.048, "Ge 4p": 0.21}}, "structure": {"cell": {"a": 7.376, "b": 6.571, "c": 5.679, "beta": 90.1}, "sites": [["Ir", "4e", 0.0969, 0.2158, 0.006], ["Ir", "4e", 0.3362, 0.7238, 0.4927], ["Sn", "4e", 0.3801, 0.098, 0.2841], ["Ge", "4e", 0.1199, 0.5572, 0.2025]], "relaxed_in": "r²SCAN", "starting_structure": "a guess, made by putting other elements into another crystal's structure, and relaxing or resizing it with learned potentials"}, "ground_state": {"method": "r²SCAN", "program": "our DFT code", "energy_above_hull_meV_per_atom": 0, "magnetic_order": "none"}, "notes_on_the_results": {"notes": ["Within 1.5 eV of the Fermi level the density of states, per eV and atom and averaged over about 0.1 eV, is highest (1.27) at −1.45 eV. Within 1.5 eV of the Fermi level it is lowest (0.15) at +0.90 eV.", "The remaining notes are on the crystal's structure and ground state.", "Learned potentials relaxed some other structures of this formula and put them higher, and DFT didn't calculate them, so one may still be lower."]}, "run_times": {"this_property": ["Our DFT code, r²SCAN single point with density of states (16 atoms, 180 k-points, 1,080-point k-mesh for the density of states): 1.8 min on 16 vCPUs (Intel Xeon)."]}}